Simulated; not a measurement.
{"formula": "La5Ir3In2", "space_group": "I2_13", "property": "plasma frequency and Fermi velocity", "method": {"name": "r²SCAN", "program": "The DFT code and BoltzTraP2 26.3.1", "known_error": "In our tests on 28 metals, its plasma frequencies missed the measured ones by 13% in the median and were mostly too high, most of all in the magnets Fe and FeSn, at 1.7 and 2.6 times the measured."}, "notes": ["BoltzTraP2 interpolated the bands from 433 irreducible k-points. The sums over the Fermi surface are at 300 K, without spin–orbit coupling. The plasma frequency is Drude's, unscreened. All electrons are taken to have one mean free path λ, which isn't calculated. Correlations that make electrons heavier are left out."], "values": {"plasma_frequency_eV": 1.69, "rms_fermi_velocity_1e5_m_per_s": 1.57, "resistivity_times_mean_free_path_1e-16_ohm_m2": 29.7}, "structure": {"cell": {"a": 10.209}, "sites": [["La", "8a", 0.1052, 0.1052, 0.1052], ["La", "12b", 0.4316, 0, 0.25], ["Ir", "12b", 0.8844, 0, 0.25], ["In", "8a", 0.3025, 0.3025, 0.3025]], "relaxed_in": "r²SCAN", "starting_structure": "a guess, made by putting other elements into another crystal's structure, and relaxing or resizing it with learned potentials"}, "ground_state": {"method": "r²SCAN", "program": "dft", "energy_above_hull_meV_per_atom": 2, "magnetic_order": "none"}, "notes_on_the_results": {"notes": ["On their own k-mesh, these sums have 1.18 states per eV and atom at the Fermi level."]}, "run_times": {"this_property": ["r²SCAN single point with band energies, 9 runs (20 atoms, 5×5×5 k-mesh): from 21 s (bands at 18 k-points) to 2.6 min (bands at 320 k-points) on 16 vCPUs (AMD EPYC), summing to 15 min.", "BoltzTraP2, band interpolation and Boltzmann transport, 5 runs (20 atoms, 11 bands): from 3 s (18 irreducible k-points) to 7 s (433 irreducible k-points) on 4 vCPUs (AMD EPYC), summing to 21 s.", "Together these used 4.1 vCPU-hours."]}}